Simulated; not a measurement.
{"title": "Diffusion of Ga through NiSi, as an interstitial", "series": ["Ga in silicides, between the sites", "Guests in NiSi, between the sites"], "method": "Plane-wave PAW DFT in our DFT code, in a neutral periodic cell of the ideal crystal, of fixed size, at 0 K, with no zero-point energy or spin–orbit coupling. The learned potential PET-MAD-S 1.6 proposed starting structures, and gives none of the values. r²SCAN relaxed them with quicker settings: a 2×2×2 k-mesh, a smearing of 0.2 eV, coarser grids, larger cores for a host's late metals, and plane waves that fade out around 390 eV. r²SCAN's energies are single points at those structures, on a 6×6×6 mesh (interpolated from a coarser one) with that cutoff at 510 eV and a search for lower electronic and magnetic states, and are extrapolated from a smearing of 0.1 eV to none. PBEsol, RPBE and optB86b-vdW gave single points on the coarse mesh, with spin only where r²SCAN has moments and with those structures stretched to each one's own lattice, and take r²SCAN's correction for the mesh.", "search": "The potential found 24 forms and tried 94 paths between them. r²SCAN then made 29 relaxations, screened the saddles that could matter by single points, and made 11 climbing-image elastic bands, from bent starts. No saddle's vibrations were calculated. The search lets the guest push out a host atom that stays near, but adds no other defect to the ideal crystal. This is diffusion through the perfect lattice, while in a real film grain boundaries are often much faster.", "definitions": "The migration barrier is the highest saddle of the lowest path found on which the guest can travel without end, over the defect's lowest form. The highest saddle over the guest's own element is the solution energy plus the barrier. The guest comes from orthorhombic (α) Ga. A relaxation volume is by how much the defect would swell the crystal at a fixed shape (which the bulk modulus also assumes), and directions are on the conventional cell's three axes.", "known_errors": "Interstitials' barriers in compounds haven't been checked against measurements. In tests, a final mesh 1.6 times as dense moved 9 barriers by 0.01 eV on average (0.4% of their size, and 0.03 eV at most), and 21 vacancies' formation energies by 0.03 eV on average (1.4% of their size, and 0.13 eV at most). Cells of twice the size moved 14 barriers by 0.09 eV on average (3.0% of their size, and 0.39 eV at most), and 12 vacancies' formation energies by 0.07 eV on average (2.3% of their size, and 0.29 eV at most). VASP in our DFT code's place moved 7 barriers by 0.01 eV on average (0.3% of their size, and 0.02 eV at most), and 4 vacancies' formation energies by 0.01 eV on average (0.3% of their size, and 0.02 eV at most). The search can miss a lower path or form. Of 53 routes that a test searched again, twice as hard and with other potentials, 4 ended with a saddle or a resting form over 0.1 eV lower, and 2 with one that much higher, by up to 23% of the barrier. ", "host": {"name": "NiSi", "structure": "MnP type", "space_group": "Pnma (62)", "r²SCAN lattice constants, Å": [5.113, 3.343, 5.57], "r²SCAN bulk modulus, GPa": 182, "supercell": "96 sites, at least 11.14 Å from their images", "formation energy, eV per atom": {"r²SCAN": -0.47, "PBEsol": -0.59, "RPBE": -0.46, "optB86b-vdW": -0.49}, "r²SCAN mean Bader charges, e": {"Ni": -0.53, "Si": 0.53}, "r²SCAN chemical potentials, in eV from the pure elements'": {"Ni-rich": {"Ni": 0.0, "Si": -0.95}, "Si-rich": {"Ni": -0.95, "Si": 0.0}}}, "values": {"migration barrier, eV": {"r²SCAN": 1.35, "PBEsol": 1.38, "RPBE": 1.23, "optB86b-vdW": 1.33}, "solution energy, eV": {"r²SCAN": 2.73, "PBEsol": 2.64, "RPBE": 2.6, "optB86b-vdW": 2.67}, "highest saddle over the guest's own element, eV": {"r²SCAN": 4.08, "PBEsol": 4.02, "RPBE": 3.84, "optB86b-vdW": 4.0}, "directions": "That barrier is for travel along [0 1 0] or any equivalent.", "migration barrier within the (1 0 0) plane or any equivalent, eV": {"r²SCAN": 1.72, "PBEsol": 1.8, "RPBE": 1.58, "optB86b-vdW": 1.67}, "migration barrier in all three dimensions, eV": {"r²SCAN": 1.86, "PBEsol": 1.81, "RPBE": 1.7, "optB86b-vdW": 1.86}, "agreement": "r²SCAN, PBEsol, RPBE and optB86b-vdW put the migration barrier from 1.23 to 1.38 eV, a spread of 11% of r²SCAN's value."}, "rates": {"about": "Each is log₁₀ of a rate in s⁻¹, as ν exp(−E/kT) with that functional's energy. ν is 4 THz, the frequency in a sine-shaped well of the limiting hop's r²SCAN height, length and mass. That leaves out the entropy and the number of equivalent hops, which can add two or more decades, and an error of 0.1 eV is 0.75 decades at 400 °C.", "one interstitial's passages over the highest saddle": {"100 °C": {"r²SCAN": -5.6, "PBEsol": -6.0, "RPBE": -4.1, "optB86b-vdW": -5.4}, "400 °C": {"r²SCAN": 2.5, "PBEsol": 2.3, "RPBE": 3.4, "optB86b-vdW": 2.6}, "800 °C": {"r²SCAN": 6.3, "PBEsol": 6.1, "RPBE": 6.8, "optB86b-vdW": 6.4}}}, "the lowest form, in r²SCAN": {"form": "The guest is on a site of Ni, 0.07 Å from its centre. An atom of Ni (2.4 Å from the guest) lies off the sites, 2.15 Å from an atom of Si.", "guest's nearest atoms' distances, Å": {"Ni": [2.38, 2.57, 2.62, 2.62, 2.79], "Si": [2.44, 2.5, 2.5, 2.67, 2.68, 2.8]}, "guest's Bader charge, e": 0.39, "guest's Bader volume, Å³": 12.3, "guest's moment, μB": 0.0, "relaxation volume, Å³": 20.7, "atoms around the guest (x y z from it, Å)": "Ni -1.00 0.00 2.16; Si -1.85 0.00 -1.59; Si 1.65 1.78 -0.57; Si 1.65 -1.78 -0.57; Ni 2.47 0.00 0.71; Ni -0.12 -1.67 -2.02; Ni -0.12 1.67 -2.02; Si -1.07 -2.01 1.40; Si -1.07 2.01 1.41; Ni -2.72 0.00 0.60; Si 1.12 0.00 2.56; Ni -0.02 3.38 0.02; Ni -0.02 -3.39 0.02; Si 0.84 0.00 -3.31"}, "the highest saddle, in r²SCAN": {"on a hop in which": "the guest moves 1.43 Å", "guest's nearest atoms' distances, Å": {"Ni": [2.22, 2.26, 2.31, 2.39], "Si": [2.33, 2.34, 2.58, 2.65]}, "guest's Bader charge, e": 0.24, "guest's Bader volume, Å³": 11.7, "guest's moment, μB": 0.0, "relaxation volume, Å³": 21.0, "atoms around the guest (x y z from it, Å)": "Ni 0.96 0.92 -1.78; Ni -1.80 0.88 -1.04; Ni -1.69 -0.90 1.30; Si -0.40 0.90 2.11; Si 2.12 -0.83 -0.52; Ni 0.96 -0.95 1.97; Si -0.77 -0.81 -2.32; Si -0.02 -2.58 0.62; Ni 0.88 -2.47 -1.59; Ni -1.68 -2.42 -0.91; Si 1.78 2.51 -0.31; Ni -1.63 2.60 1.24; Ni 0.96 2.66 1.94; Si -0.73 2.53 -2.21; Si -3.33 -0.81 -0.31"}, "path": {"about": "Energies here are r²SCAN's with the quicker settings, over form A, which is the lowest with the final ones. These hops can be repeated without end, and each round advances the guest by 3.34 Å along [0 1 0] on average.", "forms": {"A": {"energy, eV": 0.0, "form": "The guest is on a site of Ni, 0.07 Å from its centre. An atom of Ni (2.4 Å from the guest) lies off the sites, 2.15 Å from an atom of Si."}, "B": {"energy, eV": 0.87, "form": "The guest is on a site of Si, 0.34 Å from its centre. An atom of Si (2.3 Å from the guest) lies off the sites, 2.23 Å from an atom of Ni."}, "C": {"energy, eV": 1.2, "form": "The guest lies off the sites, 1.57 Å from the nearest. Empty or shared site: Si (1.6 Å from the guest). An atom of Si (2.4 Å from the guest) lies off the sites, 2.17 Å from an atom of Ni."}}, "hops": [{"from": "B", "to": "C", "in which": "the guest moves 1.43 Å", "top, eV": 1.34}, {"from": "C", "to": "C", "in which": "an atom of Si moves 1.02 Å and an atom of Si moves 1.02 Å", "top, eV": 1.26}, {"from": "C", "to": "B", "in which": "the guest moves 1.43 Å", "top, eV": 1.34}]}, "run_times": ["r²SCAN relaxation of the perfect supercell, in our DFT code (96 atoms): 26 s on 16 vCPUs (AMD EPYC).", "r²SCAN single points at the full cutoff, on the fine mesh with a search for lower electronic states, and on the coarse mesh, in our DFT code, 7 runs (96 to 97 atoms): 649 to 2,200 s each on 16 vCPUs (AMD EPYC, Intel Xeon).", "single points in PBEsol, RPBE, optB86b-vdW, in our DFT code, 2 runs (96 to 97 atoms): 66 to 416 s each on 8 vCPUs (AMD EPYC).", "relaxations of a reference crystal or molecule in each functional, in our DFT code, 8 runs (1 to 8 atoms): 6 to 79 s each on 8 vCPUs (AMD EPYC).", "a search for forms and paths with the learned potential PET-MAD-S 1.6, which only proposes structures (97 atoms): 2,001 s on 8 vCPUs (AMD EPYC).", "a stretch of the search for the lowest path, which is many r²SCAN relaxations and elastic bands, in our DFT code, 2 runs (97 atoms): 1,568 to 2,950 s each on 16 vCPUs (AMD EPYC, Intel Xeon)."]}